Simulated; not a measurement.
{"subject": "Diffusion of Si in place of Ta, with one Ta vacancy, along the (0001) twin boundary of TaN (WC type)", "series": ["Vacancies, alone or with a guest, diffusing along the (0001) twin boundary of TaN (WC type), in which the moving element changes", "Diffusion of Si in place of Ta, with one Ta vacancy, along grain boundaries of TaN (WC type), in which the boundary changes"], "method": "Plane-wave PAW r²SCAN, at a cutoff of 510 eV, with no spin–orbit coupling, zero-point energy, tunnelling or entropy. The periodic cell has 144 sites and one defect, 8.8 Å from its images. Its size is fixed, as are the atoms at its second boundary, 11.5 Å away. The perfect crystal's cell has 128 sites, and meshes that are about as dense. A learned potential proposed the defect's forms and the hops between them, some of several atoms at once, within about 4.5 Å of the boundary. An optimiser of ours then relaxed on r²SCAN's forces the forms that might be lowest, and the forms and saddles of the lowest routes, aiming at 0.03 eV/Å, on 6 k-points and with a Gaussian smearing of 0.25 eV. Those runs had no spin. Hops in which atoms pass from site to site in a ring round the cell were left out. Each relaxed hop was traced from end to end, in steps that move no atom by more than about 1 Å, so a short one may have no points but its ends and its top. No frequencies were calculated. Each energy is a single point on 39 k-points, with a search for lower electronic states, extrapolated from a smearing of 0.15 eV. There the program solves a few k-points and interpolates to the rest, and the search's trials take a coarser mesh. The other methods are such single points on r²SCAN's deciding structures, on 39 k-points, scaled to their own volume of TaN: PBEsol (480 eV, lengths × 0.9954) and RPBE (480 eV, lengths × 1.0098). Lengths, charges and moments are r²SCAN's. A route is a chain of hops that carries Si on without end, at least partly along the named direction, and its migration barrier is its highest point over that defect's lowest form. A guest and its vacancy or extra atom travel together, within about half the cell's width, so routes on which they part are left out. Of the host's atoms only Ta was sent from site to site, so forms and routes with antisites weren't sought, though any that turned up count. They could raise or lower the barrier. Each migration barrier counts from the lowest state in its own cell, so where the boundary binds the mover it can have a higher one than the crystal and still carry more.", "known_errors": "In random cases without a gap, a second search, twice as hard and on another potential, changed the easiest direction's value by 0.03 eV on average (2% of the mean value), and by over 0.1 eV in 4 of 32, and the other direction's by 0.02 eV on average (1% of the mean value), and by over 0.1 eV in 3 of 32. In tests, mostly of metals' grain boundaries, a new search in a cell of about twice the area changed the easiest direction's value by 0.15 eV on average (8% of the mean value), and by over 0.1 eV in 7 of 12, and the other direction's by 0.13 eV on average (6% of the mean value), and by over 0.1 eV in 3 of 11. One ordered boundary or interface at 0 K isn't a real one, which is more disordered and has many routes.", "lab_check": "Too few measurements could be compared to pass or fail our migration barriers in conducting compounds. The mean error of r²SCAN was 1.56 eV for 3 loosely measured activation energies of guests in films of TiN (205% of their size, with all of ours too high). Such measurements disagree widely, and a film may have open gaps between its grains.", "clean_boundary": {"method": "r²SCAN", "crystal": "WC type", "disorientation_deg": 60.0, "energy_J_m2": 0.287, "excess_volume_A": -0.07, "roomiest_hole_radius_A": 1.84, "roomiest_hole_radius_in_the_bulk_A": 1.84, "repeat_in_coincidence_cells": 1, "found_by": "A search of 1,372 trials on interatomic potentials, ranked by the learned PET-MAD, varied the grains' slide, the boundary's number of atoms and its repeat, at the crystal's composition. r²SCAN relaxed the lowest candidates, and this is the lowest of those that ended soundly, or the simplest that ties with it."}, "doubts": ["Some of these results are doubtful; see the notes after them."], "in_the_perfect_crystal": [{"defect": "Si in place of Ta, with one Ta vacancy", "searched": {"PET-MAD": {"starts": 41, "forms": 28, "paths": 264}, "r²SCAN": {"forms": 3, "paths": 2, "further_tops_looked_at": 1}}, "forms": [{"form": "A", "Si": {"neighbours_A": {"N": [1.77, 1.77, 1.77]}, "next_atom_beyond_those_A": 3.07, "Voronoi_volume_A3": 11.8, "from_the_nearest_Ta_site_A": 1.02, "Bader_charge_e": 2.43, "moment_muB": -0.01}, "emptiest_Ta_site_before_it_was_emptied": {"neighbours_A": {"N": [2.23, 2.23, 2.23, 2.23, 2.23, 2.23]}, "next_atom_beyond_those_A": 2.88, "Voronoi_volume_A3": 10.8}, "nearest_atom_to_that_site_now_A": 1.87, "Si_to_that_A": 1.87, "over_the_lowest_form_eV": {"r²SCAN": 0.0}}, {"form": "B", "Si": {"neighbours_A": {"N": [1.73, 1.73]}, "next_atom_beyond_those_A": 2.47, "Voronoi_volume_A3": 12.4, "from_the_nearest_Ta_site_A": 1.47, "Bader_charge_e": 1.84, "moment_muB": -0.0}, "emptiest_Ta_site_before_it_was_emptied": {"neighbours_A": {"N": [2.23, 2.23, 2.23, 2.23, 2.23, 2.23]}, "next_atom_beyond_those_A": 2.88, "Voronoi_volume_A3": 10.8}, "nearest_atom_to_that_site_now_A": 1.47, "Si_to_that_A": 1.47, "over_the_lowest_form_eV": {"r²SCAN": 0.49}}], "main_hops": [{"hop": 1, "between_forms": ["B", "B"], "atoms_that_move_A": [["Ta", 3.04], ["Si", 1.56]], "Si_at_the_top": {"neighbours_A": {"N": [1.96, 1.97]}, "next_atom_beyond_those_A": 2.33, "Voronoi_volume_A3": 11.2, "Bader_charge_e": 1.13, "moment_muB": 0.0}, "top_over_its_two_ends_eV": {"r²SCAN": [3.29, 3.29]}, "top_over_the_lowest_form_eV": {"r²SCAN": 3.78}}], "lowest_route_in_any_direction": {"hops_in_a_repeat": 3, "repeat_A": 2.94, "highest_hop": 1, "migration_barrier_eV": {"r²SCAN": 3.78, "PBEsol": 3.64, "RPBE": 3.33}}}], "at_the_boundary": [{"defect": "Si in place of Ta, with one Ta vacancy", "searched": {"PET-MAD": {"starts": 49, "forms": 37, "paths": 217}, "r²SCAN": {"forms": 4, "paths": 3, "further_tops_looked_at": 1}}, "forms": [{"form": "A", "Si": {"height_A": 3.28, "neighbours_A": {"N": [1.78, 1.78, 1.78]}, "next_atom_beyond_those_A": 3.08, "Voronoi_volume_A3": 11.8, "from_the_nearest_Ta_site_A": 1.01, "Bader_charge_e": 2.41, "moment_muB": -0.0}, "emptiest_Ta_site_before_it_was_emptied": {"height_A": 1.41, "neighbours_A": {"N": [2.21, 2.21, 2.21, 2.22, 2.22, 2.22]}, "next_atom_beyond_those_A": 2.88, "Voronoi_volume_A3": 10.7}, "nearest_atom_to_that_site_now_A": 1.87, "Si_to_that_A": 1.87, "over_the_lowest_form_eV": {"r²SCAN": 0.0}}, {"form": "B", "Si": {"height_A": 1.49, "neighbours_A": {"N": [1.7, 1.73]}, "next_atom_beyond_those_A": 2.45, "Voronoi_volume_A3": 12.0, "from_the_nearest_Ta_site_A": 1.47, "Bader_charge_e": 1.85, "moment_muB": -0.0}, "emptiest_Ta_site_before_it_was_emptied": {"height_A": 1.41, "neighbours_A": {"N": [2.21, 2.21, 2.21, 2.22, 2.22, 2.22]}, "next_atom_beyond_those_A": 2.88, "Voronoi_volume_A3": 10.7}, "nearest_atom_to_that_site_now_A": 1.48, "Si_to_that_A": 1.48, "over_the_lowest_form_eV": {"r²SCAN": 0.27}}], "main_hops": [{"hop": 1, "between_forms": ["B", "B"], "atoms_that_move_A": [["Ta", 3.06], ["Si", 1.59]], "Si_at_the_top": {"height_A": 1.75, "neighbours_A": {"N": [1.9, 1.9]}, "next_atom_beyond_those_A": 2.38, "Voronoi_volume_A3": 11.2, "Bader_charge_e": 1.22}, "top_over_its_two_ends_eV": {"r²SCAN": [3.53, 3.53]}, "top_over_the_lowest_form_eV": {"r²SCAN": 3.8}}], "lowest_route_along_[11-20]": {"hops_in_a_repeat": 3, "repeat_A": {"[11-20]": 1.47, "[-1100]": 2.54}, "highest_hop": 1, "migration_barrier_eV": {"r²SCAN": 3.8, "PBEsol": 3.7, "RPBE": 3.32}}, "lowest_route_along_[-1100]": {"hops_in_a_repeat": 3, "repeat_A": {"[11-20]": 1.47, "[-1100]": 2.54}, "highest_hop": 1, "migration_barrier_eV": {"r²SCAN": 3.8, "PBEsol": 3.7, "RPBE": 3.32}}}], "result": {"in the perfect crystal": {"migration_barrier_eV": {"r²SCAN": 3.78, "PBEsol": 3.64, "RPBE": 3.33}}, "along [11-20]": {"migration_barrier_eV": {"r²SCAN": 3.8, "PBEsol": 3.7, "RPBE": 3.32}}, "along [-1100]": {"migration_barrier_eV": {"r²SCAN": 3.8, "PBEsol": 3.7, "RPBE": 3.32}}, "segregation_energy_eV_negative_if_bound": {"r²SCAN": -1.0, "PBEsol": -1.1, "RPBE": -1.04}, "easiest_top_over_the_lowest_state_in_the_perfect_crystal_eV": {"r²SCAN": 2.8, "PBEsol": 2.6, "RPBE": 2.27}, "easiest_direction_less_the_perfect_crystal_eV": {"r²SCAN": 0.02, "PBEsol": 0.06, "RPBE": -0.01}, "agreement": "In PBEsol the migration barrier is higher along the boundary. In r²SCAN and RPBE the difference is within 0.05 eV of zero. They span 0.07 eV, or 117% of the largest.", "with_the_segregation_energy_counted": {"about": "That difference plus the segregation energy is the change in the activation energy of the flux that this defect carries, while it's dilute and in equilibrium with the perfect crystal. A strongly bound one soon fills its sites, and then gains less. Another defect may carry more.", "easiest_direction_less_the_perfect_crystal_eV": {"r²SCAN": -0.98, "PBEsol": -1.04, "RPBE": -1.06}, "agreement": "The methods agree on the sign. In r²SCAN, PBEsol and RPBE that flux has a lower activation energy along the boundary. They span 0.08 eV, or 8% of the largest."}, "log10_rates": {"about": "The common logarithm of (kT/h) exp(−E/kT), per second, with that migration barrier as E. The prefactor is assumed, and entropies and correlation are left out, so it may be off by a few powers of ten. It's for a defect that is already there.", "at_100_C": {"easiest direction": {"r²SCAN": -38.4, "PBEsol": -37.1, "RPBE": -31.9, "spread": 6.5}, "perfect crystal": {"r²SCAN": -38.2, "PBEsol": -36.3, "RPBE": -32.1, "spread": 6.1}}, "at_400_C": {"easiest direction": {"r²SCAN": -15.3, "PBEsol": -14.6, "RPBE": -11.7, "spread": 3.6}, "perfect crystal": {"r²SCAN": -15.2, "PBEsol": -14.1, "RPBE": -11.8, "spread": 3.4}}}}, "structures": {"of": "Si in place of Ta, with one Ta vacancy, at the boundary, relaxed in r²SCAN", "cell_A": [[8.8095, 0.0, 0.0], [-4.4048, 7.6293, 0.0], [0.0, 0.0, 22.9387]], "boundary_at_z_A": 11.47, "symbols": "N N N N N N N N N Ta Ta Ta Ta Ta Ta Ta Ta Ta Ta Ta Ta Ta Ta Ta Ta Ta Ta N N N N N N N N N N N N N N N N N N N N N N N N N N N N N N N N N N N N N N N N N N N N N N N N N N N N N N N N N N N N N N N Ta Ta Ta Ta Ta Ta Ta Ta Ta Ta Ta Ta Ta Ta Ta Ta Ta Ta Ta Ta Ta Ta Ta Ta Ta Ta Ta Ta Ta Ta Ta Ta Ta Ta Ta Ta Ta Ta Ta Ta Ta Ta Ta Ta Ta Ta Ta Ta Ta Ta Ta Ta Si", "lowest_form_A": [[0.73, 1.27, 0.0], [-0.73, 3.82, 0.0], [-2.2, 6.36, 0.0], [3.67, 1.27, 0.0], [2.2, 3.82, 0.0], [0.73, 6.36, 0.0], [6.61, 1.27, 0.0], [5.14, 3.82, 0.0], [3.67, 6.36, 0.0], [-0.73, 2.12, 1.41], [2.2, 0.42, 21.53], [-2.2, 4.66, 1.41], [0.73, 2.97, 21.53], [-3.67, 7.2, 1.41], [-0.73, 5.51, 21.53], [2.2, 2.12, 1.41], [5.14, 0.42, 21.53], [0.73, 4.66, 1.41], [3.67, 2.97, 21.53], [-0.73, 7.2, 1.41], [2.2, 5.51, 21.53], [5.14, 2.12, 1.41], [8.07, 0.42, 21.53], [3.67, 4.66, 1.41], [6.61, 2.97, 21.53], [2.2, 7.2, 1.41], [5.14, 5.51, 21.53], [0.73, 1.27, 2.85], [0.81, 1.23, 5.66], [0.75, 1.26, 8.66], [0.79, 1.24, 11.5], [0.73, 1.27, 14.3], [0.73, 1.27, 17.19], [0.73, 1.27, 20.08], [-0.73, 3.81, 2.85], [-0.73, 3.9, 5.66], [-0.73, 3.83, 8.66], [-0.73, 3.88, 11.5], [-0.73, 3.81, 14.3], [-0.73, 3.81, 17.19], [-0.73, 3.81, 20.08], [-2.2, 6.36, 2.84], [-2.21, 6.36, 5.74], [-2.21, 6.35, 8.61], [-2.21, 6.35, 11.46], [-2.21, 6.35, 14.32], [-2.2, 6.36, 17.2], [-2.2, 6.36, 20.08], [3.67, 1.27, 2.84], [3.67, 1.27, 5.74], [3.67, 1.28, 8.61], [3.67, 1.28, 11.46], [3.67, 1.28, 14.32], [3.67, 1.27, 17.2], [3.67, 1.27, 20.08], [2.2, 3.82, 2.84], [2.2, 3.81, 5.74], [2.18, 3.8, 8.63], [2.21, 3.82, 11.46], [2.2, 3.81, 14.3], [2.2, 3.81, 17.19], [2.2, 3.81, 20.08], [0.73, 6.36, 2.84], [0.74, 6.36, 5.74], [0.74, 6.35, 8.61], [0.74, 6.35, 11.46], [0.74, 6.35, 14.32], [0.74, 6.36, 17.2], [0.73, 6.36, 20.08], [6.61, 1.27, 2.85], [6.53, 1.23, 5.66], [6.59, 1.26, 8.66], [6.55, 1.24, 11.5], [6.61, 1.27, 14.3], [6.61, 1.27, 17.19], [6.61, 1.27, 20.08], [5.14, 3.82, 2.84], [5.14, 3.81, 5.74], [5.16, 3.8, 8.63], [5.14, 3.82, 11.46], [5.14, 3.81, 14.3], [5.14, 3.81, 17.19], [5.14, 3.81, 20.08], [3.67, 6.36, 2.84], [3.67, 6.36, 5.74], [3.67, 6.38, 8.63], [3.67, 6.35, 11.46], [3.67, 6.36, 14.3], [3.67, 6.36, 17.19], [3.67, 6.36, 20.08], [-0.73, 2.12, 4.38], [2.2, 0.42, 12.88], [2.2, 0.42, 15.75], [2.2, 0.42, 18.64], [-2.19, 4.67, 4.29], [-2.18, 4.64, 7.17], [-2.18, 4.66, 10.08], [0.72, 2.96, 12.82], [0.73, 2.97, 15.74], [0.73, 2.97, 18.64], [-3.66, 7.21, 4.29], [-3.68, 7.24, 7.17], [-3.66, 7.23, 10.08], [-0.73, 5.51, 12.88], [-0.73, 5.51, 15.75], [-0.73, 5.51, 18.64], [2.2, 2.11, 4.29], [2.17, 2.11, 7.17], [2.19, 2.1, 10.07], [5.14, 0.42, 12.88], [5.14, 0.42, 15.75], [5.14, 0.42, 18.64], [0.72, 4.67, 4.29], [0.71, 4.64, 7.17], [0.71, 4.66, 10.08], [3.67, 2.97, 12.87], [3.67, 2.97, 15.75], [3.67, 2.97, 18.64], [-0.73, 7.2, 4.29], [-0.73, 7.2, 7.17], [-0.73, 7.2, 10.05], [2.2, 5.51, 12.87], [2.2, 5.51, 15.75], [2.2, 5.51, 18.64], [5.14, 2.11, 4.29], [5.17, 2.11, 7.17], [5.15, 2.1, 10.08], [8.08, 0.44, 12.82], [8.08, 0.42, 15.74], [8.08, 0.42, 18.64], [3.67, 4.66, 4.29], [3.67, 4.66, 7.18], [3.67, 4.66, 10.04], [6.62, 2.96, 12.82], [6.61, 2.97, 15.74], [6.61, 2.97, 18.64], [2.19, 7.21, 4.29], [2.21, 7.24, 7.17], [2.19, 7.23, 10.08], [5.14, 5.51, 12.87], [5.14, 5.51, 15.75], [5.14, 5.51, 18.64], [-0.74, 2.12, 8.19]], "top_of_the_easiest_route_A": [[0.73, 1.27, 0.0], [-0.73, 3.82, 0.0], [-2.2, 6.36, 0.0], [3.67, 1.27, 0.0], [2.2, 3.82, 0.0], [0.73, 6.36, 0.0], [6.61, 1.27, 0.0], [5.14, 3.82, 0.0], [3.67, 6.36, 0.0], [-0.73, 2.12, 1.41], [2.2, 0.42, 21.53], [-2.2, 4.66, 1.41], [0.73, 2.97, 21.53], [-3.67, 7.2, 1.41], [-0.73, 5.51, 21.53], [2.2, 2.12, 1.41], [5.14, 0.42, 21.53], [0.73, 4.66, 1.41], [3.67, 2.97, 21.53], [-0.73, 7.2, 1.41], [2.2, 5.51, 21.53], [5.14, 2.12, 1.41], [8.07, 0.42, 21.53], [3.67, 4.66, 1.41], [6.61, 2.97, 21.53], [2.2, 7.2, 1.41], [5.14, 5.51, 21.53], [0.73, 1.27, 2.86], [0.72, 1.28, 5.75], [0.77, 1.32, 8.67], [0.76, 1.29, 11.47], [0.74, 1.25, 14.32], [0.74, 1.26, 17.2], [0.74, 1.27, 20.09], [-0.73, 3.81, 2.85], [-0.74, 3.82, 5.7], [-0.82, 3.86, 8.33], [-0.67, 3.78, 11.68], [-0.72, 3.8, 14.34], [-0.72, 3.81, 17.2], [-0.73, 3.81, 20.09], [-2.21, 6.36, 2.85], [-2.22, 6.38, 5.72], [-2.22, 6.34, 8.6], [-2.19, 6.4, 11.51], [-2.18, 6.35, 14.32], [-2.19, 6.35, 17.2], [-2.2, 6.36, 20.09], [3.67, 1.27, 2.85], [3.66, 1.27, 5.74], [3.71, 1.25, 8.61], [3.75, 1.23, 11.47], [3.69, 1.26, 14.33], [3.68, 1.26, 17.2], [3.68, 1.27, 20.09], [2.2, 3.82, 2.86], [2.19, 3.82, 5.75], [2.18, 3.75, 8.67], [2.2, 3.78, 11.47], [2.22, 3.82, 14.32], [2.22, 3.81, 17.2], [2.21, 3.81, 20.09], [0.73, 6.36, 2.85], [0.73, 6.36, 5.74], [0.72, 6.44, 8.58], [0.76, 6.39, 11.49], [0.76, 6.34, 14.32], [0.75, 6.35, 17.2], [0.74, 6.36, 20.09], [6.6, 1.27, 2.85], [6.6, 1.27, 5.74], [6.53, 1.25, 8.58], [6.59, 1.24, 11.49], [6.63, 1.26, 14.32], [6.62, 1.26, 17.2], [6.61, 1.27, 20.09], [5.13, 3.82, 2.85], [5.11, 3.82, 5.72], [5.15, 3.84, 8.6], [5.11, 3.78, 11.51], [5.16, 3.8, 14.32], [5.15, 3.81, 17.2], [5.14, 3.81, 20.09], [3.67, 6.36, 2.86], [3.66, 6.36, 5.75], [3.64, 6.38, 8.69], [3.69, 6.35, 11.46], [3.68, 6.35, 14.31], [3.68, 6.35, 17.2], [3.67, 6.36, 20.09], [-0.74, 2.12, 4.3], [-0.76, 2.11, 7.22], [2.22, 0.42, 12.88], [2.22, 0.42, 15.76], [2.21, 0.42, 18.65], [-2.21, 4.67, 4.27], [-2.22, 4.68, 7.09], [0.77, 2.94, 12.9], [0.75, 2.96, 15.76], [0.74, 2.96, 18.65], [-3.68, 7.21, 4.3], [-3.68, 7.23, 7.2], [-3.65, 7.24, 10.1], [-0.71, 5.5, 12.85], [-0.72, 5.5, 15.75], [-0.73, 5.51, 18.64], [2.19, 2.12, 4.3], [2.2, 2.12, 7.2], [2.35, 2.04, 10.08], [5.16, 0.41, 12.89], [5.16, 0.42, 15.76], [5.15, 0.42, 18.64], [0.73, 4.67, 4.3], [0.73, 4.68, 7.22], [0.09, 3.33, 9.96], [3.69, 2.95, 12.88], [3.69, 2.96, 15.76], [3.68, 2.96, 18.65], [-0.74, 7.21, 4.29], [-0.74, 7.22, 7.18], [-0.69, 7.12, 10.08], [2.21, 5.5, 12.84], [2.22, 5.5, 15.75], [2.21, 5.51, 18.64], [5.13, 2.12, 4.29], [5.13, 2.12, 7.18], [5.23, 2.12, 10.08], [8.09, 0.42, 12.84], [8.09, 0.41, 15.75], [8.08, 0.42, 18.64], [3.66, 4.67, 4.3], [3.64, 4.66, 7.2], [3.65, 4.62, 10.1], [6.63, 2.96, 12.86], [6.62, 2.96, 15.75], [6.62, 2.96, 18.64], [2.2, 7.21, 4.3], [2.18, 7.22, 7.2], [2.14, 7.24, 10.1], [5.17, 5.49, 12.87], [5.15, 5.5, 15.75], [5.15, 5.51, 18.64], [-2.49, 4.83, 9.72]]}, "notes_on_the_results": {"doubts": ["For Si in place of Ta, with one Ta vacancy, in the perfect crystal: the final single point at its highest point in any direction is magnetic, which lowers it by 0.07 eV in r²SCAN, and it wasn't relaxed in that state."]}, "run_times": ["search for forms and paths on the learned potential PET-MAD (143 atoms): 1,365 s on 16 vCPUs (Intel Xeon).", "force constants on the learned potential PET-MAD, from which DFT's optimiser starts, 5 runs (143 atoms): 37 to 58 s each on 8 vCPUs (AMD EPYC, Intel Xeon).", "r²SCAN relaxations of forms, paths and saddles in the DFT code, 6 runs (143 atoms): 11 to 81 s each on one H100.", "search for forms and paths on the learned potential PET-MAD, 9 runs (127 to 143 atoms): 3 to 2,599 s each on 8 vCPUs (AMD EPYC, Intel Xeon).", "r²SCAN single point, with a search for lower electronic states, in the DFT code, 6 runs (127 to 143 atoms): 62 to 169 s each on one H100.", "PBEsol stresses of the perfect crystal, for its lattice, in the DFT code (2 atoms): 7 s on 16 vCPUs (AMD EPYC).", "PBEsol single point, with a search for lower electronic states, in the DFT code, 4 runs (127 to 143 atoms): 26 to 38 s each on one H100.", "RPBE stresses of the perfect crystal, for its lattice, in the DFT code (2 atoms): 10 s on 16 vCPUs (AMD EPYC).", "RPBE single point, with a search for lower electronic states, in the DFT code, 4 runs (127 to 143 atoms): 28 to 73 s each on one H100.", "r²SCAN single point, with a search for lower electronic states, in the DFT code, 2 runs (128 to 144 atoms): 491 to 1,423 s each on 16 vCPUs (AMD EPYC, Intel Xeon).", "PBEsol single point, with a search for lower electronic states, in the DFT code, 2 runs (128 to 144 atoms): 308 to 869 s each on 16 vCPUs (AMD EPYC, Intel Xeon).", "RPBE single point, with a search for lower electronic states, in the DFT code, 2 runs (128 to 144 atoms): 261 to 375 s each on 16 vCPUs (AMD EPYC, Intel Xeon).", "r²SCAN relaxations of forms, paths and saddles in the DFT code, 5 runs (127 atoms): 738 to 4,443 s each on 8 vCPUs (AMD EPYC 9755)."]}